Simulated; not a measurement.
{"material": "amorphous Si₈₄Ta₁₆ oxynitride with 40% N", "family": "silicate, aluminate and oxynitride glasses", "design": {"Al": 0, "Mg": 0, "Sr": 0, "La": 0, "Y": 0, "Sc": 0, "Ta": 16, "Ti": 0, "nitrogen": 40}, "nominal_atomic_percent": {"Si": 30.73, "Ta": 5.85, "O": 38.05, "N": 25.37}, "method": "One small cell of this glass, which a learned potential quenched from the melt. r²SCAN in the DFT code relaxed the atoms without spin, in a cell whose volume the potential had set, and HSE06 was run on the result. A gap lies between a cell's highest filled and lowest empty levels at Γ, so tail and defect states count. The formation energy is from the elements' crystals and O₂ and N₂ molecules, with no correction. The quench is many orders of magnitude faster than any real melt's, and the glass has no hydrogen or pores, so a deposited film may be denser or lighter. This composition may crystallise, unmix or lose nitrogen when it is really melted.", "check_against_measurements": "None of these values has been checked against measurements.", "atoms_in_the_cell": {"N": 20, "O": 30, "Si": 25, "Ta": 4}, "shows_crystalline_order": false, "formation_energy_ev_per_atom": -2.065, "r2scan_gap_ev": 2.559, "hse06_gap_ev": 3.479, "relaxation": {"converged": true, "steps": 11, "energy_change_ev": -0.386, "largest_force_left_ev_per_angstrom": 0.063}, "structure_from_the_learned_potential": {"cubic_cell_side_angstrom": 10.148, "positions_angstrom": {"N": [[2.603, 2.282, 10.019], [2.31, 9.45, 6.171], [6.635, 8.73, 9.532], [1.479, 1.12, 1.903], [2.609, 7.132, 4.815], [5.878, 5.7, 0.777], [1.178, 9.378, 3.888], [5.615, 7.23, 5.81], [4.185, 7.573, 0.167], [3.386, 5.811, 2.288], [5.406, 7.681, 2.906], [3.22, 4.994, 9.595], [1.346, 4.052, 1.499], [7.765, 6.522, 7.798], [4.12, 2.962, 7.553], [4.055, 9.717, 8.443], [3.885, 5.13, 5.4], [3.311, 7.195, 7.549], [4.723, 2.843, 1.848], [3.587, 0.879, 3.696]], "O": [[1.484, 3.628, 7.941], [5.066, 0.352, 5.754], [9.827, 3.495, 6.011], [1.407, 6.608, 0.513], [5.147, 2.759, 5.02], [5.497, 6.194, 8.432], [9.47, 7.478, 9.283], [8.999, 0.12, 2.728], [7.337, 9.016, 4.498], [8.759, 1.189, 5.056], [6.523, 1.081, 3.571], [8.236, 6.617, 1.276], [9.769, 2.436, 0.507], [8.581, 0.751, 9.276], [6.183, 4.586, 6.57], [10.128, 5.738, 7.519], [1.546, 8.688, 8.876], [8.56, 8.917, 7.518], [9.017, 3.383, 8.389], [4.661, 0.058, 0.84], [7.594, 6.546, 4.002], [9.774, 5.566, 3.026], [6.571, 0.741, 7.923], [1.73, 4.559, 4.053], [9.907, 2.946, 3.471], [1.322, 1.659, 5.159], [0.11, 7.746, 6.144], [7.19, 2.88, 0.013], [0.404, 8.901, 1.167], [7.492, 4.334, 2.616]], "Si": [[9.974, 2.289, 4.963], [6.398, 7.671, 4.233], [2.225, 0.371, 4.711], [4.77, 3.88, 6.119], [0.705, 7.929, 10.07], [1.187, 2.45, 0.849], [1.362, 8.257, 5.226], [9.316, 7.295, 7.512], [3.893, 6.797, 5.951], [8.623, 2.347, 9.552], [2.338, 5.337, 0.949], [0.009, 4.141, 7.464], [4.908, 9.058, 9.854], [0.559, 4.261, 3.005], [2.719, 8.821, 7.732], [6.36, 6.156, 6.971], [2.924, 5.636, 3.998], [2.874, 3.46, 8.78], [8.218, 5.821, 2.721], [5.109, 1.266, 4.37], [7.673, 9.789, 8.519], [7.924, 0.279, 3.957], [0.451, 9.953, 2.415], [4.75, 6.776, 1.705], [3.949, 6.445, 8.986]], "Ta": [[4.83, 1.038, 7.443], [6.21, 3.864, 1.31], [7.251, 6.86, 9.75], [3.549, 1.36, 1.641]]}}, "structure_relaxed_by_dft": {"cubic_cell_side_angstrom": 10.148, "positions_angstrom": {"N": [[2.599, 2.277, 10.078], [2.318, 9.498, 6.184], [6.634, 8.856, 9.485], [1.462, 1.165, 1.982], [2.655, 7.157, 4.841], [5.738, 5.507, 0.839], [1.138, 9.37, 3.93], [5.671, 7.163, 5.816], [4.491, 7.522, 0.094], [3.318, 5.832, 2.312], [5.424, 7.63, 2.922], [3.164, 5.007, 9.598], [1.298, 4.079, 1.49], [7.706, 6.54, 7.978], [4.116, 2.99, 7.615], [4.175, 9.824, 8.371], [3.892, 5.098, 5.391], [3.344, 7.251, 7.552], [4.717, 2.813, 1.988], [3.565, 0.839, 3.71]], "O": [[1.446, 3.609, 8.005], [5.093, 0.12, 5.681], [9.81, 3.483, 6.036], [1.542, 6.725, 0.487], [5.114, 2.513, 5.328], [5.416, 5.994, 8.373], [9.741, 7.666, 9.13], [8.983, 0.125, 2.71], [7.344, 9.016, 4.488], [8.758, 1.196, 5.038], [6.512, 1.08, 3.581], [8.028, 6.65, 1.148], [9.758, 2.388, 0.494], [8.653, 0.71, 9.166], [6.233, 4.536, 6.511], [10.028, 5.7, 7.501], [1.839, 8.887, 9.042], [8.465, 8.87, 7.381], [8.969, 3.37, 8.397], [4.604, 0.04, 0.866], [7.643, 6.566, 3.96], [9.749, 5.664, 2.833], [6.635, 0.823, 7.816], [1.615, 4.67, 4.087], [9.84, 3.036, 3.489], [1.302, 1.693, 5.12], [0.166, 7.736, 6.205], [7.169, 2.748, 0.006], [0.435, 8.932, 1.191], [7.501, 4.357, 2.578]], "Si": [[9.952, 2.317, 4.952], [6.431, 7.65, 4.241], [2.178, 0.384, 4.707], [4.759, 3.868, 6.187], [0.844, 8.059, 10.054], [1.164, 2.449, 0.884], [1.383, 8.266, 5.271], [9.329, 7.29, 7.554], [3.933, 6.791, 5.947], [8.62, 2.293, 9.532], [2.302, 5.356, 0.953], [10.122, 4.108, 7.497], [4.959, 9.161, 9.817], [0.499, 4.335, 2.976], [2.808, 8.912, 7.728], [6.399, 6.091, 6.986], [2.886, 5.645, 4.024], [2.866, 3.44, 8.81], [8.172, 5.869, 2.615], [5.094, 1.145, 4.38], [7.693, 9.787, 8.423], [7.931, 0.276, 3.952], [0.45, 9.973, 2.444], [4.739, 6.692, 1.778], [3.92, 6.413, 8.959]], "Ta": [[4.916, 1.084, 7.276], [6.231, 3.742, 1.334], [6.855, 6.868, 9.78], [3.538, 1.377, 1.681]]}}, "run_times": ["a learned potential's quench at 7 K/ps in LAMMPS, 4 melts to a run, 4 runs (399 to 402 atoms): 4,352 to 4,976 s each on 4 vCPUs (AMD EPYC).", "a learned potential's quench of 6 small cells in LAMMPS (82 atoms): 302 s on 4 vCPUs (AMD EPYC).", "r²SCAN relaxation, 6 runs (79 to 82 atoms): 30 to 70 s each on 16 vCPUs (AMD EPYC).", "r²SCAN single point, 6 runs (79 to 82 atoms): 8 to 11 s each on 16 vCPUs (AMD EPYC).", "HSE06 single point, 6 runs (79 to 82 atoms): 18 to 29 s each on 16 vCPUs (AMD EPYC)."]}